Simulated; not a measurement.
{"material": "I4₁/amd Sn(110) on P-3m1 ZrS₂(0001)", "family": "metals on semiconductors and insulators", "design": {"substrate": "ZrS2", "film": "Sn", "fit": 1}, "method": "One abrupt interface between two stoichiometric slabs in vacuum, at 0 K, with the film strained to the substrate. Indices are on the axes of each space group's standard setting. Each crystal was relaxed beforehand in r²SCAN+rVV10 in VASP. The learned potential PET-MAD ranked its faces and endings, and with D3 chose the arrangement, and but for magnetic metals and some other magnets set the film's thinning and inner displacements and each slab's far face, which DFT holds as they are. r²SCAN+rVV10 in our DFT code (PAW, 480 eV, dipole correction) relaxed up to 6 Å on each side of the interface, and the same atoms of each slab alone, for up to three pairs of endings. The values are those of the pair with the highest work of separation less the cost of its two cuts, which is the potential's less what the bare slabs gain in DFT. Band edges are those of the unstrained bulk crystals in HSE06, plus any spin–orbit shift from r²SCAN in VASP, lined up by the atoms' potentials in each slab's middle, and followed to the interface along any field there.", "check_against_measurements": {"summary": "The barriers were compared with published measurements on 249 pairs, whatever face was measured and with a pair's two barriers related by its measured gap, and were 0.45 eV off for electrons and 0.53 for holes (root mean square), with the largest misses on wide gaps. Their differences between two substrates under one metal beat predicting none, though for electrons only narrowly without the gaps of over 5 eV, but those between two metals on one substrate didn't: they were 0.44 eV off against 0.38, though 70% of those measured at 0.2 eV or more had the right sign. The works were compared with those of 62 pairs, mostly from liquid drops on ceramics or glass and then raised by 28% (the median by which the solid metals' calculated surface energies exceed their liquids' measured surface tensions), and were 0.76 J/m² too high on average, most of all on nitrides, SiC and diamond, and their differences were worse than predicting none (1.04 against 0.54 J/m²). The dipole is unchecked. Where two metals' barriers were calculated to differ by 0.65 eV or more, the measured difference was typically a third of that, so a ranking of metals is the calculation's, and may not hold in real contacts. The 25 electron barriers that were calculated at 0.6 eV or less, with 1.5 eV or more for holes, were 0.5 eV too low on average. About a fifth of the library was added after this comparison: most of its magnets, ordered alloys and semimetals, every crystal of over 24 atoms, and those with Pr, Nd or a noble gas. Eleven electron barriers with those metals, seven of them Cr's, were then 0.77 eV off, or 0.43 without Cr on BN, which was 2.2 eV too low. Three more were stopped unfinished.", "properties": {"electron barrier": {"bar": "missed, with an error in a change of substrate of 0.63 eV, against a bar of 0.40 and 1.31 for predicting no change", "least_change_taken_as_resolved": "0.65 eV"}, "hole barrier": {"bar": "missed, with an error in a change of substrate of 0.80 eV, against a bar of 0.40 and 1.71 for predicting no change", "least_change_taken_as_resolved": "0.8 eV"}}, "failed": {"a barrier's change between two metals on one substrate": "an error of 0.44 eV, against a bar of 0.40 and 0.38 for predicting no change", "work of separation": "an error in a change of 1.04 J/m², against a bar of 0.45 and 0.54 for predicting no change"}}, "known_limit": "Against measurements of liquid metals on crystals with a gap, this method's works of separation did worse than predicting no change. They are those of ideal, clean faces, and can be many times the measured ones, above all on diamond, SiC and nitrides.", "warnings": ["Nothing tests how far the two crystals would react in time, or whether this interface could be grown. Other faces, endings or oxygen contents can give very different values."], "caution": "Some of these results are doubtful; see the notes after them.", "substrate": {"formula": "ZrS2", "space_group": "P-3m1", "lattice_lengths_A": [3.678, 3.678, 5.856], "face": "(0001)", "cells_in_the_ending": 1, "outer_planes_before_relaxing": "S, Zr at 1.4 Å, S at 2.9 Å", "on_the_relaxed_bare_face": "each element's outermost atom lies at a depth of 0.0 Å for S and 1.4 Å for Zr", "hse06_gap_eV": 1.67, "r2scan_rvv10_gap_without_spin_orbit_coupling_eV": 1.17, "spin_orbit_coupling_included": true, "bare_ionisation_energy_eV": 6.84, "bare_electron_affinity_eV": 5.17}, "film": {"formula": "Sn", "space_group": "I4_1/amd", "lattice_lengths_A": [5.836, 5.836, 3.185], "face": "(110)", "cells_in_the_ending": 1, "outer_planes_before_relaxing": "Sn, Sn at 2.1 Å", "note": "The lattice lengths are the unstrained crystal's, and the bare levels the strained film's.", "bare_work_function_eV": 4.57}, "fit": "8 cells of Sn(110) on 9 of ZrS₂(0001), with [001] along [1-100], in 105.4 Å² and 156 atoms; the film is strained by +0.3% and +0.0% in the plane and +0.0% along its normal", "values": {"electron_barrier_eV": 0.26, "hole_barrier_eV": 1.41, "work_of_separation_J_per_m2": 0.4, "shortest_distance_across_A": 2.82, "interface_dipole_eV": -0.86}, "standard_errors": {"electron_barrier_eV": 0.2, "hole_barrier_eV": 0.2, "interface_dipole_eV": 0.2}, "definitions": {"electron_barrier_eV": "The substrate's conduction edge less the Fermi level.", "hole_barrier_eV": "The Fermi level less the substrate's valence edge.", "work_of_separation_J_per_m2": "The energy to part the interface into two relaxed slabs, with the film still strained.", "shortest_distance_across_A": "The shortest distance between an atom of the substrate and one of the film.", "interface_dipole_eV": "How far joining raises the film's levels against the substrate's, from where a common vacuum level puts them.", "standard_errors": "Rough allowances for tied endings, a field in a slab, charge in r²SCAN's bands or a semimetal's gap on the k-mesh. They aren't statistical, and leave out the method's own error."}, "search": ["the learned potential PET-MAD, with D3's dispersion, relaxed 32 placings, and has a work of separation of 0.49 J/m² for this one", "ZrS₂ ends, before relaxing and in one cell of its face, in S, Zr at 1.4 Å, S at 2.9 Å", "Sn ends, before relaxing and in one cell of its face, in Sn, Sn at 2.1 Å"], "other_endings": [], "bonding": "shortest distance across 2.82 Å (Sn–S, the film's atom first); contacts within 1.17 times their covalent radii and 0.7 Å of both atoms' shortest: Sn–S 1.9 per nm² at 2.82–2.85 Å", "structure": {"cell_A": [[0.0, 6.37, 0.0], [-16.55, -3.185, 0.0], [0.0, 0.0, 48.0]], "symbols": "S Zr S S Zr S S Zr S S Zr S S Zr S S Zr S S Zr S S Zr S S Zr S S Zr S S Zr S S Zr S S Zr S S Zr S S Zr S S Zr S S Zr S S Zr S S Zr S S Zr S S Zr S S Zr S S Zr S S Zr S S Zr S S Zr S S Zr S S Zr S S Zr S S Zr S S Zr S S Zr S S Zr S S Zr S S Zr S S Zr S Sn Sn Sn Sn Sn Sn Sn Sn Sn Sn Sn Sn Sn Sn Sn Sn Sn Sn Sn Sn Sn Sn Sn Sn Sn Sn Sn Sn Sn Sn Sn Sn Sn Sn Sn Sn Sn Sn Sn Sn Sn Sn Sn Sn Sn Sn Sn Sn", "substrate_atoms": 108, "positions_from_the_learned_potential_A": [[-12.87, 1.05, 7.25], [-14.72, -0.01, 8.69], [-14.71, 2.12, 10.13], [-12.87, 1.06, 13.05], [-14.71, 0.0, 14.49], [-14.71, 2.12, 15.93], [-12.87, 1.06, 18.9], [-14.71, 0.0, 20.34], [-14.71, 2.12, 21.79], [-12.89, 1.06, 24.68], [-14.73, 0.02, 26.13], [-14.69, 2.14, 27.62], [-9.2, 1.05, 7.25], [-11.04, -0.01, 8.69], [-11.03, 2.12, 10.13], [-9.19, 1.06, 13.05], [-11.03, -0.0, 14.49], [-11.03, 2.12, 15.93], [-9.19, 1.06, 18.9], [-11.03, -0.0, 20.34], [-11.03, 2.12, 21.79], [-9.17, 1.05, 24.68], [-11.03, 0.02, 26.07], [-11.03, 2.12, 27.57], [-11.03, 4.24, 7.25], [-12.88, 3.17, 8.69], [-12.87, -1.07, 10.13], [-11.03, -2.12, 13.05], [-12.87, 3.19, 14.49], [-12.87, -1.06, 15.93], [-11.03, -2.12, 18.9], [-12.87, 3.19, 20.34], [-12.87, -1.06, 21.79], [-11.03, -2.12, 24.68], [-12.87, 3.17, 26.08], [-12.86, -1.06, 27.57], [-5.52, 1.05, 7.25], [-7.36, -0.01, 8.69], [-7.36, 2.12, 10.13], [-5.52, 1.06, 13.05], [-7.36, 0.0, 14.49], [-7.36, 2.12, 15.93], [-5.52, 1.06, 18.9], [-7.36, 0.0, 20.34], [-7.36, 2.12, 21.79], [-5.52, 1.07, 24.7], [-7.34, 0.02, 26.14], [-7.37, 2.14, 27.62], [-7.36, 4.24, 7.25], [-9.2, 3.17, 8.69], [-9.19, -1.07, 10.13], [-7.36, 4.25, 13.05], [-9.19, 3.19, 14.49], [-9.19, -1.06, 15.93], [-7.36, 4.25, 18.9], [-9.19, 3.19, 20.34], [-9.19, -1.06, 21.79], [-7.34, 4.26, 24.71], [-9.19, 3.17, 26.08], [-9.2, -1.07, 27.58], [-1.84, 1.05, 7.25], [-3.68, -0.01, 8.69], [-3.68, 2.12, 10.13], [-1.84, 1.06, 13.05], [-3.68, 0.0, 14.49], [-3.68, 2.12, 15.93], [-1.84, 1.06, 18.9], [-3.68, 0.0, 20.34], [-3.68, 2.12, 21.79], [-1.82, 1.06, 24.69], [-3.67, 0.01, 26.09], [-3.67, 2.12, 27.59], [-3.68, 4.24, 7.25], [-5.52, 3.17, 8.69], [-5.52, 5.3, 10.13], [-3.68, 4.25, 13.05], [-5.52, 3.19, 14.49], [-5.52, 5.31, 15.93], [-3.68, 4.25, 18.9], [-5.52, 3.19, 20.34], [-5.52, 5.31, 21.79], [-3.69, 4.25, 24.7], [-5.53, 3.18, 26.12], [-5.5, -1.05, 27.62], [-14.71, -2.13, 7.25], [-0.0, 6.36, 8.69], [-0.0, 2.12, 10.13], [-14.71, -2.12, 13.05], [0.0, 0.0, 14.49], [0.0, 2.12, 15.93], [-14.71, -2.12, 18.9], [0.0, 0.0, 20.34], [0.0, 2.12, 21.79], [-14.71, -2.11, 24.7], [-16.53, 3.19, 26.11], [-0.01, 2.12, 27.61], [-0.0, 4.24, 7.25], [-1.84, 3.17, 8.69], [-1.84, 5.3, 10.13], [0.0, 4.25, 13.05], [-1.84, 3.19, 14.49], [-1.84, 5.31, 15.93], [0.0, 4.25, 18.9], [-1.84, 3.19, 20.34], [-1.84, 5.31, 21.79], [-16.54, 1.06, 24.69], [-1.84, 3.18, 26.08], [-1.83, 5.3, 27.57], [-11.18, 3.62, 40.75], [-9.11, 4.41, 38.77], [-11.18, -1.15, 36.64], [-9.01, 2.61, 34.57], [-11.17, 3.57, 32.69], [-9.59, -1.25, 30.39], [-7.04, 2.03, 40.75], [-4.97, 2.82, 38.77], [-7.04, 3.62, 36.64], [-5.06, 1.36, 34.56], [-7.02, 2.06, 32.35], [-4.54, 2.12, 30.5], [-15.32, 2.03, 40.75], [-13.25, 2.82, 38.77], [-15.32, -2.75, 36.64], [-13.33, 1.39, 34.56], [-15.3, 2.0, 32.33], [-12.93, 2.14, 30.48], [-11.18, 0.44, 40.75], [-9.11, 1.22, 38.77], [-11.18, 2.03, 36.64], [-9.0, -0.58, 34.56], [-11.14, 0.47, 32.69], [-9.39, 1.92, 30.51], [-7.04, -1.16, 40.75], [-4.97, -0.37, 38.77], [-7.04, 0.44, 36.64], [-5.05, 4.56, 34.56], [-7.02, -1.15, 32.26], [-4.56, 5.32, 30.42], [-2.9, 3.62, 40.75], [-0.83, 4.41, 38.77], [-2.9, 5.22, 36.64], [-0.73, 2.56, 34.56], [-2.88, 3.61, 32.7], [-1.31, 5.14, 30.45], [-15.32, -1.16, 40.75], [-13.25, -0.37, 38.77], [-15.32, 0.44, 36.64], [-13.34, -1.81, 34.55], [-15.3, -1.13, 32.26], [-12.71, -1.07, 30.39], [-2.9, 0.44, 40.75], [-0.83, 1.22, 38.77], [-2.9, 2.03, 36.64], [-0.71, 5.76, 34.56], [-2.87, 0.46, 32.7], [-1.15, 1.95, 30.41]], "relaxed_positions_A": [[-12.87, 1.05, 7.25], [-14.72, -0.01, 8.69], [-14.71, 2.12, 10.13], [-12.87, 1.06, 13.05], [-14.71, 0.0, 14.49], [-14.71, 2.12, 15.93], [-12.87, 1.06, 18.9], [-14.71, 0.0, 20.34], [-14.71, 2.12, 21.79], [-12.9, 1.05, 24.7], [-14.72, 0.01, 26.17], [-14.7, 2.12, 27.65], [-9.2, 1.05, 7.25], [-11.04, -0.01, 8.69], [-11.03, 2.12, 10.13], [-9.19, 1.06, 13.05], [-11.03, 0.0, 14.49], [-11.03, 2.12, 15.93], [-9.19, 1.06, 18.9], [-11.03, 0.0, 20.34], [-11.03, 2.12, 21.79], [-9.17, 1.05, 24.69], [-11.03, 0.02, 26.1], [-11.02, 2.1, 27.59], [-11.03, 4.24, 7.25], [-12.88, 3.17, 8.69], [-12.87, -1.07, 10.13], [-11.03, -2.12, 13.05], [-12.87, 3.19, 14.49], [-12.87, -1.06, 15.93], [-11.03, -2.12, 18.9], [-12.87, 3.19, 20.34], [-12.87, -1.06, 21.79], [-11.03, -2.14, 24.7], [-12.87, 3.17, 26.12], [-12.86, -1.06, 27.6], [-5.52, 1.05, 7.25], [-7.36, -0.01, 8.69], [-7.36, 2.12, 10.13], [-5.52, 1.06, 13.05], [-7.36, 0.0, 14.49], [-7.36, 2.12, 15.93], [-5.52, 1.06, 18.9], [-7.36, 0.0, 20.34], [-7.36, 2.12, 21.79], [-5.53, 1.05, 24.71], [-7.34, 0.02, 26.18], [-7.36, 2.13, 27.65], [-7.36, 4.24, 7.25], [-9.2, 3.17, 8.69], [-9.19, -1.07, 10.13], [-7.36, 4.25, 13.05], [-9.19, 3.19, 14.49], [-9.19, -1.06, 15.93], [-7.36, 4.25, 18.9], [-9.19, 3.19, 20.34], [-9.19, -1.06, 21.79], [-7.35, 4.25, 24.72], [-9.18, 3.17, 26.11], [-9.21, -1.08, 27.61], [-1.84, 1.05, 7.25], [-3.68, -0.01, 8.69], [-3.68, 2.12, 10.13], [-1.84, 1.06, 13.05], [-3.68, 0.0, 14.49], [-3.68, 2.12, 15.93], [-1.84, 1.06, 18.9], [-3.68, 0.0, 20.34], [-3.68, 2.12, 21.79], [-1.82, 1.04, 24.7], [-3.67, 0.01, 26.12], [-3.67, 2.12, 27.6], [-3.68, 4.24, 7.25], [-5.52, 3.17, 8.69], [-5.52, 5.3, 10.13], [-3.68, 4.25, 13.05], [-5.52, 3.19, 14.49], [-5.52, 5.31, 15.93], [-3.68, 4.25, 18.9], [-5.52, 3.19, 20.34], [-5.52, 5.31, 21.79], [-3.69, 4.24, 24.7], [-5.52, 3.18, 26.14], [-5.49, -1.07, 27.64], [-14.71, -2.13, 7.25], [-0.0, 6.36, 8.69], [-0.0, 2.12, 10.13], [-14.71, -2.12, 13.05], [0.0, 0.0, 14.49], [0.0, 2.12, 15.93], [-14.71, -2.12, 18.9], [0.0, 0.0, 20.34], [0.0, 2.12, 21.79], [-14.71, -2.13, 24.72], [-16.53, 3.19, 26.14], [-0.02, 2.11, 27.64], [-0.0, 4.24, 7.25], [-1.84, 3.17, 8.69], [-1.84, 5.3, 10.13], [0.0, 4.25, 13.05], [-1.84, 3.19, 14.49], [-1.84, 5.31, 15.93], [0.0, 4.25, 18.9], [-1.84, 3.19, 20.34], [-1.84, 5.31, 21.79], [-16.54, 1.05, 24.7], [-1.83, 3.18, 26.1], [-1.83, 5.29, 27.59], [-11.18, 3.64, 40.83], [-9.11, 4.43, 38.85], [-11.18, -1.14, 36.72], [-8.98, 2.64, 34.61], [-11.19, 3.61, 32.77], [-9.57, -1.26, 30.42], [-7.04, 2.05, 40.83], [-4.97, 2.84, 38.85], [-7.04, 3.64, 36.72], [-5.1, 1.37, 34.61], [-7.03, 2.08, 32.34], [-4.47, 2.16, 30.48], [-15.32, 2.05, 40.83], [-13.25, 2.84, 38.85], [-15.32, -2.73, 36.72], [-13.36, 1.37, 34.61], [-15.29, 2.02, 32.33], [-12.85, 2.17, 30.51], [-11.18, 0.45, 40.83], [-9.11, 1.24, 38.85], [-11.18, 2.05, 36.72], [-8.97, -0.56, 34.64], [-11.12, 0.48, 32.76], [-9.47, 1.91, 30.51], [-7.04, -1.14, 40.83], [-4.97, -0.35, 38.85], [-7.04, 0.46, 36.72], [-5.09, 4.58, 34.63], [-7.02, -1.14, 32.29], [-4.54, 5.36, 30.45], [-2.91, 3.64, 40.83], [-0.84, 4.43, 38.85], [-2.91, 5.23, 36.72], [-0.7, 2.61, 34.62], [-2.89, 3.65, 32.78], [-1.33, 5.14, 30.45], [-15.32, -1.14, 40.83], [-13.25, -0.35, 38.85], [-15.32, 0.46, 36.72], [-13.37, -1.8, 34.62], [-15.31, -1.11, 32.3], [-12.72, -1.02, 30.42], [-2.91, 0.45, 40.83], [-0.84, 1.24, 38.85], [-2.91, 2.05, 36.72], [-0.69, 5.81, 34.62], [-2.86, 0.48, 32.78], [-1.21, 1.93, 30.46]], "largest_force_eV_per_A": 0.018}, "notes_on_the_results": {"warnings": ["The Fermi level has reached r²SCAN's own conduction band, whose carriers hold it back, so the barriers are less sure. The edges are read just behind the relaxed atoms."]}, "run_times": ["structure search with the learned potential PET-MAD and D3 (156 atoms): 180 s on 16 vCPUs (AMD EPYC).", "r²SCAN+rVV10 potentials and edges of a bulk crystal in our DFT code (3 atoms): 11 s on 16 vCPUs (Intel Xeon).", "HSE06 band edges of a bulk crystal in our DFT code (3 atoms): 8 s on 16 vCPUs (AMD EPYC).", "r²SCAN+rVV10 relaxation of a slab in our DFT code, 3 runs (48 to 156 atoms): 64 to 647 s each on 16 vCPUs (AMD EPYC).", "r²SCAN+rVV10 single point of a slab in our DFT code (156 atoms): 360 s on 60 vCPUs (AMD EPYC).", "r²SCAN+rVV10 single point of a slab in our DFT code, 2 runs (48 to 108 atoms): 68 to 95 s each on 16 vCPUs (AMD EPYC)."]}